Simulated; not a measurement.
{"title": "Ti dissolved in NbB₂", "series": ["Guests in NbB₂, between the sites", "Guests in NbB₂, on the Nb site", "Ti in conducting borides, oxides and phosphides, between the sites", "Ti in conducting borides, oxides and phosphides, on a metal's site"], "method": "Plane-wave PAW DFT in our DFT code, in a neutral periodic cell of the ideal crystal, of fixed size, at 0 K, with no zero-point energy or spin–orbit coupling. The learned potential PET-OMat-S 1.0 proposed starting structures, and gives none of the values. r²SCAN relaxed them with quicker settings: a 2×2×2 k-mesh, a smearing of 0.2 eV, coarser grids, larger cores for a host's late metals, and plane waves that fade out around 390 eV. r²SCAN's energies are single points at those structures, on a 6×6×5 mesh (interpolated from a coarser one) with that cutoff at 390 eV and a search for lower electronic and magnetic states, and are extrapolated from a smearing of 0.1 eV to none. PBEsol, RPBE and optB86b-vdW gave single points on the coarse mesh, with spin only where r²SCAN has moments and with those structures stretched to each one's own lattice, and take r²SCAN's correction for the mesh.", "definitions": "A solution energy is that of putting one guest atom in the crystal, and is positive where that costs energy. The guest comes from hexagonal close-packed Ti. A removed host atom joins its own pure element (body-centred cubic Nb; α-rhombohedral B), so energies for different sites aren't for one equilibrium. A relaxation volume is by how much the defect would swell the crystal at a fixed shape (which the bulk modulus also assumes), from the cell's pressure. The strain energy is roughly what that swelling would take off the solution energy, and hasn't been taken off.", "known_errors": "These solution energies haven't been checked against measurements. In tests, a final mesh 1.6 times as dense moved 9 solution energies by 0.03 eV on average (0.9% of their size, and 0.06 eV at most). Cells of twice the size moved 15 solution energies by 0.05 eV on average (1.4% of their size, and 0.19 eV at most). VASP in our DFT code's place moved 9 solution energies by 0.01 eV on average (0.3% of their size, and 0.03 eV at most).", "host": {"name": "NbB₂", "structure": "AlB₂ type", "space_group": "P6/mmm (191)", "r²SCAN lattice constants, Å": [3.102, 3.102, 3.324], "r²SCAN bulk modulus, GPa": 297, "supercell": "192 sites, at least 12.41 Å from their images", "formation energy, eV per atom": {"r²SCAN": -0.75, "PBEsol": -0.79, "RPBE": -0.71, "optB86b-vdW": -0.74}, "r²SCAN mean Bader charges, e": {"Nb": 1.42, "B": -0.71}}, "sites": {"on the Nb site": {"solution energy, eV": {"against pure Nb": {"r²SCAN": -1.22, "PBEsol": -1.15, "RPBE": -1.09, "optB86b-vdW": -1.2}}, "agreement": "r²SCAN, PBEsol, RPBE and optB86b-vdW put it from -1.22 to -1.09 eV, a spread of 11% of r²SCAN's value.", "in r²SCAN": {"guest's nearest atoms' distances, Å": {"B": [2.42, 2.42, 2.42, 2.42, 2.42, 2.42, 2.42, 2.42, 2.42, 2.42, 2.42, 2.42], "Nb": [3.1, 3.1, 3.1, 3.1, 3.1, 3.1]}, "guest's Bader charge, e": 1.52, "guest's Bader volume, Å³": 8.5, "guest's moment, μB": 0.0, "relaxation volume, Å³": -2.0, "those distances in the perfect crystal, Å": {"B": [2.44, 2.44, 2.44, 2.44, 2.44, 2.44, 2.44, 2.44, 2.44, 2.44, 2.44, 2.44], "Nb": [3.1, 3.1, 3.1, 3.1, 3.1, 3.1]}, "guest's distance from the site, Å": 0.0, "largest move of a host atom, Å": 0.03, "strain energy of the fixed cell, eV": 0.0, "atoms around the guest (x y z from it, Å)": "B 0.00 1.78 1.64; B 0.00 -1.78 1.64; B 1.54 0.89 1.64; B 1.54 -0.89 1.64; B 0.00 1.78 -1.64; B -1.54 0.89 1.64; B -1.54 -0.89 1.64; B 0.00 -1.78 -1.64; B 1.54 0.89 -1.64; B -1.54 0.89 -1.64; B 1.54 -0.89 -1.64; B -1.54 -0.89 -1.64; Nb 3.10 0.00 0.00; Nb -1.55 2.68 0.00; Nb 1.55 2.68 0.00; Nb -3.10 0.00 0.00; Nb 1.55 -2.68 0.00; Nb -1.55 -2.68 0.00; Nb 0.00 0.00 3.32; Nb 0.00 0.00 -3.33"}}, "added, as an interstitial": {"solution energy, eV": {"r²SCAN": 9.31, "PBEsol": 9.42, "RPBE": 9.08, "optB86b-vdW": 9.07}, "agreement": "r²SCAN, PBEsol, RPBE and optB86b-vdW put it from 9.07 to 9.42 eV, a spread of 4% of r²SCAN's value.", "in r²SCAN": {"form": "The guest is on a site of B, 0.14 Å from its centre. Empty or shared site: B (1.6 Å from the guest). An atom of B (2.0 Å from the guest) lies off the sites, 1.58 Å from an atom of B. An atom of B (2.0 Å from the guest) lies off the sites, 1.58 Å from an atom of B.", "guest's nearest atoms' distances, Å": {"B": [2.0, 2.0, 2.07, 2.08]}, "guest's Bader charge, e": 0.96, "guest's Bader volume, Å³": 8.5, "guest's moment, μB": 0.0, "relaxation volume, Å³": 24.2, "atoms around the guest (x y z from it, Å)": "B 0.01 -1.84 -0.79; B 0.01 -1.84 0.79; B -1.71 1.17 0.00; B 1.72 1.17 0.00; Nb -1.64 -0.75 1.89; Nb -1.64 -0.75 -1.89; Nb 1.65 -0.75 1.89; Nb 1.65 -0.75 -1.89; Nb 0.01 1.99 1.71; Nb 0.01 1.99 -1.71; B -1.43 -2.50 0.00; B 1.45 -2.50 0.00; B -3.10 0.15 0.00; B 3.12 0.15 0.00; B -1.58 2.89 0.00; B 1.59 2.89 0.00; B 0.01 0.15 3.36; B 0.01 0.15 -3.36; B -3.04 -1.63 0.00; B 3.06 -1.63 0.00", "strain energy of the fixed cell, eV": 0.31}}}, "notes_on_the_results": {"doubts": ["In r²SCAN this ideal crystal would gain by forming vacancies at any chemical potentials, so a real one probably differs from it, and nothing is given for an equilibrium."]}, "run_times": ["r²SCAN relaxation of the perfect supercell, in our DFT code (192 atoms): 84 s on 16 vCPUs (AMD EPYC).", "r²SCAN single points at the full cutoff, on the fine mesh with a search for lower electronic states, and on the coarse mesh, in our DFT code (192 atoms): 821 s on 16 vCPUs (AMD EPYC).", "single points in PBEsol, RPBE, optB86b-vdW, in our DFT code (192 atoms): 158 s on 8 vCPUs (AMD EPYC).", "relaxations of a reference crystal or molecule in each functional, in our DFT code, 8 runs (1 to 36 atoms): 5 to 49 s each on 8 vCPUs (AMD EPYC).", "a search for single sites' forms with the learned potential PET-OMat-S 1.0, which only proposes structures (192 atoms): 98 s on 4 vCPUs (Intel Xeon).", "r²SCAN relaxations of one site, in our DFT code (192 atoms): 278 s on 8 vCPUs (AMD EPYC).", "r²SCAN single points at the full cutoff, on the fine mesh with a search for lower electronic states, and on the coarse mesh, in our DFT code, 7 runs (192 to 193 atoms): 33 to 45 s each on one H100.", "single points in PBEsol, RPBE, optB86b-vdW, in our DFT code, 2 runs (192 to 193 atoms): 18 to 50 s each on one H100.", "a search for forms and paths with the learned potential PET-OMat-S 1.0, which only proposes structures (193 atoms): 2,042 s on 8 vCPUs (AMD EPYC).", "a stretch of the search for the lowest path, which is many r²SCAN relaxations and elastic bands, in our DFT code (193 atoms): 830 s on one H100.", "single points in HSE06, in our DFT code (193 atoms): 64 s on one H100."]}